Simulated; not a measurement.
{"series": "Adsorption of aniline on fluorinated SiO₂", "what_changes": "its form and face", "about": "These values are gathered from the members' own records, and the series may have further members that aren't given here. A pair of members is compared in the methods that have both. The methods disagree on it if two put it in opposite orders, each by more than any stated margin, and it's otherwise too close to tell if one is within that margin. Signs are counted likewise. A percentage is null where the mean size is within the margin. Agreement between methods doesn't show that they're right.", "quantities": [{"quantity": "adsorption energy, in eV", "methods_and_checks": ["Plane-wave PAW DFT, with one adsorbate in a periodic slab's cell. A learned potential proposed the poses, r²SCAN+rVV10 relaxed the best, and the other functionals took its lowest structure, which they relaxed again on metals and left as it was elsewhere, so another form may be lower in them. Each value is for the lowest structure found in which the adsorbate stays whole, counted from the clean slab and the free adsorbate, and is negative for binding. A member that reacted in every start, or in effect in its lowest structure, is missing. Reactions weren't searched for and no barrier was calculated, so a member with no remark on a lower product may be only metastable too. Members can also differ in their cell, as each one's coverage shows, and unlike surfaces in their slab's thickness and in how fully they're ended."], "members": [{"member": "α-quartz SiO₂(0001) with 9.7 F per nm²", "note": "0.7 per nm²; N bonded to the surface's Si at 2.09 Å, hydrogen-bonded; its class is unchecked against measurements", "r²SCAN+rVV10": -0.6, "rev-vdW-DF2": -0.5, "RPBE-D3": -0.42, "HSE06-D3": -0.56, "ωB97M-V": -0.63}, {"member": "α-cristobalite SiO₂(101) with 4.9 F per nm²", "note": "0.6 per nm²; no bond to the surface; its class is unchecked against measurements", "r²SCAN+rVV10": -0.49, "rev-vdW-DF2": -0.41, "RPBE-D3": -0.44, "HSE06-D3": -0.51, "ωB97M-V": -0.51}, {"member": "amorphous SiO₂ with 4.1 F per nm²", "note": "0.7 per nm²; no bond to the surface, reaching below the outermost atoms; counted from a metastable form of the clean slab; its class is unchecked against measurements", "r²SCAN+rVV10": -0.7, "rev-vdW-DF2": -0.59, "RPBE-D3": -0.61, "HSE06-D3": -0.78, "ωB97M-V": -0.77}], "agreement": {"margin": 0.05, "all methods": {"on_each_member's_sign": {"agree": 3, "disagree": 0}, "on_each_pair's_order": {"agree": 2, "disagree": 0, "too_close_to_tell": 1}}, "rev-vdW-DF2 against r²SCAN+rVV10": {"on_each_member's_sign": {"agree": 3, "disagree": 0}, "on_each_pair's_order": {"agree": 3, "disagree": 0}, "mean_difference": 0.0967, "mean_absolute_difference_as_percent_of_the_mean_size": 16.2, "mean_absolute_difference_in_changes_between_members_as_percent_of_their_mean_size": 14.3}, "RPBE-D3 against r²SCAN+rVV10": {"on_each_member's_sign": {"agree": 3, "disagree": 0}, "on_each_pair's_order": {"agree": 2, "disagree": 0, "too_close_to_tell": 1}, "mean_difference": 0.107, "mean_absolute_difference_as_percent_of_the_mean_size": 17.9, "mean_absolute_difference_in_changes_between_members_as_percent_of_their_mean_size": 61.9}, "HSE06-D3 against r²SCAN+rVV10": {"on_each_member's_sign": {"agree": 3, "disagree": 0}, "on_each_pair's_order": {"agree": 2, "disagree": 0, "too_close_to_tell": 1}, "mean_difference": -0.02, "mean_absolute_difference_as_percent_of_the_mean_size": 7.8, "mean_absolute_difference_in_changes_between_members_as_percent_of_their_mean_size": 57.1}, "ωB97M-V against r²SCAN+rVV10": {"on_each_member's_sign": {"agree": 3, "disagree": 0}, "on_each_pair's_order": {"agree": 3, "disagree": 0}, "mean_difference": -0.04, "mean_absolute_difference_as_percent_of_the_mean_size": 6.7, "mean_absolute_difference_in_changes_between_members_as_percent_of_their_mean_size": 23.8}}}]}